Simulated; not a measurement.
{"material": "F-43m ErAuSn(100) on Pm-3m BaZrO₃(100)", "family": "junctions of semiconductors and insulators", "design": {"substrate": "BaZrO3", "film": "ErAuSn", "fit": 1}, "method": "One abrupt interface between two stoichiometric slabs in vacuum, at 0 K, with the film strained to the substrate. Indices are on the axes of each space group's standard setting. Each crystal was relaxed beforehand in r²SCAN+rVV10 in VASP. The learned potential PET-MAD ranked its faces and endings, and with D3 chose the arrangement, and but for magnetic metals and some other magnets set the film's thinning and inner displacements and each slab's far face, which DFT holds as they are. r²SCAN+rVV10 in our DFT code (PAW, 480 eV, dipole correction) relaxed up to 6 Å on each side of the interface, and the same atoms of each slab alone, for up to three pairs of endings. The values are those of the pair with the highest work of separation less the cost of its two cuts, which is the potential's less what the bare slabs gain in DFT. Band edges are those of the unstrained bulk crystals in HSE06, plus any spin–orbit shift from r²SCAN in VASP, lined up by the atoms' potentials in each slab's middle, and followed to the interface along any field there.", "check_against_measurements": {"summary": "The valence offsets were compared with published measurements on 103 pairs, whatever face was measured, and the conduction offsets on 40, many of them derived from measured gaps. They were 0.91 and 0.93 eV off (root mean square). Half of the valence offsets were within 0.38 eV, but 19 missed by over 1 eV, and the worst by 3.9 eV. Sorted afterwards, those with a face that is said to be made neutral by a partly filled plane, or with a warning of a field, did no better than predicting no change, and those with a gap of over 6 eV were about 1.2 eV off. The work and the dipole are unchecked. About a fifth of the library was added after this comparison: most of its magnets, ordered alloys and semimetals, every crystal of over 24 atoms, and those with Pr, Nd or a noble gas.", "properties": {"valence offset": {"bar": "missed, with a mean error in a change of 0.92 eV, against a bar of 0.35 and 1.76 for predicting no change", "least_change_taken_as_resolved": "0.95 eV"}, "conduction offset": {"bar": "missed, with a mean error in a change of 0.70 eV, against a bar of 0.35 and 1.42 for predicting no change", "least_change_taken_as_resolved": "0.95 eV"}}}, "known_limit": "Where our DFT code holds a lanthanide's 4f shell in the core, it uses pslibrary's PAW files with an added f projector. That projector was set by agreement with VASP, so a repeat in VASP isn't wholly independent.", "warnings": ["The 4f electrons of Er are held in the core, as for a trivalent atom, by pslibrary's PAW files with an added f projector that was set by agreement with VASP.", "Nothing tests how far the two crystals would react in time, or whether this interface could be grown. Other faces, endings or oxygen contents can give very different values."], "caution": "Some of these results are doubtful; see the notes after them.", "substrate": {"formula": "BaZrO3", "space_group": "Pm-3m", "lattice_lengths_A": [4.195, 4.195, 4.195], "face": "(100)", "cells_in_the_ending": 1, "outer_planes_before_relaxing": "ZrO₂, BaO at 2.1 Å", "on_the_relaxed_bare_face": "each element's outermost atom lies at a depth of 0.0 Å for O, 0.0 Å for Zr and 1.9 Å for Ba", "hse06_gap_eV": 4.68, "r2scan_rvv10_gap_without_spin_orbit_coupling_eV": 3.74, "spin_orbit_coupling_included": true, "bare_ionisation_energy_eV": 6.44, "bare_electron_affinity_eV": 1.76}, "film": {"formula": "ErAuSn", "space_group": "F-43m", "lattice_lengths_A": [6.618, 6.618, 6.618], "face": "(100)", "cells_in_the_ending": 2, "outer_planes_before_relaxing": "Au, Er₂Sn₂ at 1.7 Å", "on_the_relaxed_bare_face": "each element's outermost atom lies at a depth of 0.0 Å for Au, 1.0 Å for Sn and 1.2 Å for Er", "note": "The lattice lengths are the unstrained crystal's, and the bare levels the strained film's.", "hse06_gap_eV": 0.03, "r2scan_rvv10_gap_without_spin_orbit_coupling_eV": 0.1, "spin_orbit_coupling_included": true, "bare_ionisation_energy_eV": 3.88, "bare_electron_affinity_eV": 3.86}, "fit": "4 cells of ErAuSn(100) on 5 of BaZrO₃(100), with [01-1] along [012], in 88.0 Å² and 209 atoms; the film is strained by +0.2% and +0.2% in the plane and −0.1% along its normal", "values": {"valence_offset_eV": 4.35, "conduction_offset_eV": -0.3, "work_of_separation_J_per_m2": 1.08, "shortest_distance_across_A": 2.27, "interface_dipole_eV": 1.8, "alignment": "straddling (type I), with the lower conduction edge in ErAuSn and the higher valence edge in ErAuSn"}, "standard_errors": {}, "definitions": {"valence_offset_eV": "The film's valence edge less the substrate's.", "conduction_offset_eV": "The film's conduction edge less the substrate's.", "work_of_separation_J_per_m2": "The energy to part the interface into two relaxed slabs, with the film still strained.", "shortest_distance_across_A": "The shortest distance between an atom of the substrate and one of the film.", "interface_dipole_eV": "How far joining raises the film's levels against the substrate's, from where a common vacuum level puts them."}, "search": ["the learned potential PET-MAD, with D3's dispersion, relaxed 32 placings of 2 pairs of endings, and has a work of separation of 1.07 J/m² for this one", "BaZrO₃ ends, before relaxing and in one cell of its face, in ZrO₂, BaO at 2.1 Å", "ErAuSn(100) is made neutral by a partly filled outer plane, and ends, before relaxing and in 2 cells of its face, in Au, Er₂Sn₂ at 1.7 Å", "the potential has no spin, and was given Y in place of Er"], "other_endings": ["in the same DFT with BaZrO₃ ending in BaO, ZrO₂ at 2.1 Å, which ranks 0.24 J/m² behind: valence offset +4.07 eV, conduction offset −0.58 eV, dipole +3.10 eV and work of separation 0.84 J/m², with a bare ionisation energy of 4.86 eV for BaZrO₃ and Er–O nearest across (its joined cell's furthest atom, of Au, moved 1.84 Å; less sure, for a rearranged joined cell)"], "bonding": "shortest distance across 2.27 Å (Er–O, the film's atom first); contacts within 1.17 times their covalent radii and 0.7 Å of both atoms' shortest: Er–O 4.5 per nm² at 2.27–2.31 Å, Au–O 1.1 per nm² at 2.32 Å, Au–Zr 4.5 per nm² at 2.88–3.02 Å, Sn–Zr 4.5 per nm² at 3.21–3.65 Å", "structure": {"cell_A": [[4.195, 8.389, 0.0], [-8.389, 4.195, 0.0], [0.0, 0.0, 57.6]], "symbols": "Ba O Zr O O Ba O Zr O O Ba O Zr O O Ba O Zr O O Ba O Zr O O Ba O Zr O O Ba O Zr O O Ba O Zr O O Ba O Zr O O Ba O Zr O O Ba O Zr O O Ba O Zr O O Ba O Zr O O Ba O Zr O O Ba O Zr O O Ba O Zr O O Ba O Zr O O Ba O Zr O O Ba O Zr O O Ba O Zr O O Ba O Zr O O Ba O Zr O O Ba O Zr O O Ba O Zr O O Ba O Zr O O Au Er Sn Er Sn Au Au Er Sn Er Sn Au Au Er Sn Er Sn Au Au Er Sn Er Sn Au Au Er Sn Er Sn Au Au Er Sn Er Sn Au Au Er Sn Er Sn Au Au Er Sn Er Sn Au Au Er Sn Er Sn Au Au Er Sn Er Sn Au Au Er Sn Er Sn Au Au Er Sn Er Sn Au Au Er Sn Er Sn Au Au Er Sn Er Sn Au", "substrate_atoms": 125, "positions_from_the_learned_potential_A": [[-4.19, 4.2, 7.4], [-2.11, 6.29, 7.25], [-2.1, 6.29, 9.29], [-4.2, 6.29, 9.31], [-2.1, 4.19, 9.31], [-4.19, 4.19, 11.46], [-2.1, 6.29, 11.44], [-2.1, 6.29, 13.53], [-4.19, 6.29, 13.53], [-2.1, 4.19, 13.53], [-4.19, 4.19, 15.63], [-2.1, 6.29, 15.63], [-2.1, 6.29, 17.72], [-4.19, 6.29, 17.72], [-2.1, 4.19, 17.72], [-4.19, 4.19, 19.82], [-2.1, 6.29, 19.82], [-2.09, 6.28, 21.9], [-4.17, 6.31, 21.95], [-2.12, 4.2, 21.83], [-4.2, 4.19, 23.94], [-1.92, 6.05, 24.12], [-2.22, 6.17, 26.15], [-4.2, 6.28, 25.82], [-2.15, 4.07, 26.61], [-4.19, 8.39, 7.4], [-2.11, 10.48, 7.25], [-2.1, 10.49, 9.29], [-4.2, 10.48, 9.31], [-2.1, 8.39, 9.31], [-4.19, 8.39, 11.46], [-2.1, 10.49, 11.44], [-2.1, 10.49, 13.53], [-4.19, 10.49, 13.53], [-2.1, 8.39, 13.53], [-4.19, 8.39, 15.63], [-2.1, 10.49, 15.63], [-2.1, 10.49, 17.72], [-4.19, 10.49, 17.72], [-2.1, 8.39, 17.72], [-4.19, 8.39, 19.82], [-2.1, 10.49, 19.82], [-2.11, 10.5, 21.89], [-4.2, 10.48, 21.9], [-2.1, 8.39, 22.02], [-4.16, 8.43, 24.03], [-2.27, 10.74, 24.11], [-1.97, 10.59, 26.15], [-4.26, 10.33, 26.63], [-2.1, 8.41, 25.71], [-8.38, 4.2, 7.4], [-6.3, 6.29, 7.25], [-6.29, 6.29, 9.29], [-0.0, 2.09, 9.31], [-6.29, 4.19, 9.31], [-4.19, 12.58, 11.46], [-6.29, 6.29, 11.44], [-6.29, 6.29, 13.53], [-0.0, 2.1, 13.53], [-6.29, 4.19, 13.53], [0.0, 0.0, 15.63], [-6.29, 6.29, 15.63], [-6.29, 6.29, 17.72], [-0.0, 2.1, 17.72], [-6.29, 4.19, 17.72], [0.0, 0.0, 19.82], [-6.29, 6.29, 19.82], [-6.28, 6.29, 21.87], [0.0, 2.1, 21.92], [-6.27, 4.19, 21.83], [4.17, 8.4, 23.91], [-6.26, 6.08, 23.96], [-6.33, 6.41, 25.92], [-0.0, 2.1, 25.59], [-6.24, 4.32, 26.61], [0.01, 4.2, 7.4], [2.09, 6.29, 7.25], [2.1, 6.29, 9.29], [-0.0, 6.29, 9.31], [2.1, 4.19, 9.31], [0.0, 4.19, 11.46], [2.1, 6.29, 11.44], [2.1, 6.29, 13.53], [0.0, 6.29, 13.53], [2.1, 4.19, 13.53], [-0.0, 4.19, 15.63], [2.1, 6.29, 15.63], [2.1, 6.29, 17.72], [0.0, 6.29, 17.72], [2.1, 4.19, 17.72], [-0.0, 4.19, 19.82], [2.1, 6.29, 19.82], [2.1, 6.29, 21.9], [0.0, 6.3, 21.9], [2.08, 4.19, 21.94], [0.02, 4.19, 23.91], [2.1, 6.29, 24.04], [2.09, 6.29, 26.13], [0.06, 6.46, 26.62], [2.08, 4.21, 25.74], [0.01, 8.39, 7.4], [-2.11, 2.09, 7.25], [-2.1, 2.1, 9.29], [-0.0, 10.48, 9.31], [2.1, 8.39, 9.31], [0.0, 8.39, 11.46], [-2.1, 2.1, 11.44], [-2.1, 2.1, 13.53], [0.0, 10.49, 13.53], [2.1, 8.39, 13.53], [-0.0, 8.39, 15.63], [-2.1, 2.1, 15.63], [-2.1, 2.1, 17.72], [0.0, 10.49, 17.72], [2.1, 8.39, 17.72], [-0.0, 8.39, 19.82], [-2.1, 2.1, 19.82], [-2.11, 2.1, 21.87], [-0.02, 10.46, 21.95], [2.12, 8.4, 21.94], [-0.04, 8.34, 24.03], [-2.13, 2.32, 23.96], [-2.06, 1.97, 25.92], [-4.19, 2.12, 25.81], [2.11, 8.37, 25.74], [-5.24, 7.34, 50.35], [-2.0, 3.33, 49.06], [0.98, 4.22, 49.16], [-6.37, 5.06, 49.06], [3.23, 8.35, 49.16], [-4.19, 4.19, 47.41], [0.01, 2.09, 47.41], [-3.14, 6.29, 45.73], [-6.29, 5.23, 45.72], [1.06, 4.19, 45.73], [-2.08, 3.15, 45.72], [-5.24, 7.33, 44.05], [-3.14, 11.53, 44.05], [-2.09, 3.14, 42.39], [1.06, 4.19, 42.39], [-6.28, 5.24, 42.39], [3.15, 8.38, 42.39], [-4.19, 4.19, 40.74], [0.01, 2.09, 40.74], [3.15, 8.38, 39.09], [-6.28, 5.24, 39.09], [1.06, 4.19, 39.09], [-2.09, 3.14, 39.09], [-5.24, 7.33, 37.43], [-3.14, 11.53, 37.43], [-2.09, 3.14, 35.78], [1.06, 4.19, 35.78], [-6.28, 5.24, 35.78], [3.15, 8.38, 35.78], [-4.19, 4.19, 34.13], [0.01, 2.09, 34.13], [3.15, 8.39, 32.45], [-6.28, 5.24, 32.4], [1.06, 4.19, 32.45], [-2.1, 3.14, 32.4], [-5.24, 7.34, 30.77], [-3.18, 11.53, 30.75], [-2.36, 3.52, 28.86], [1.23, 4.22, 29.11], [-6.02, 4.86, 28.85], [2.98, 8.37, 29.11], [0.0, 2.1, 28.19], [1.05, 9.44, 50.35], [-4.09, 9.62, 49.06], [-1.11, 10.52, 49.16], [-0.08, 7.15, 49.06], [-3.07, 6.25, 49.16], [2.1, 6.29, 47.41], [-2.09, 8.38, 47.41], [3.15, 8.38, 45.73], [0.0, 7.32, 45.72], [-1.04, 10.48, 45.73], [-4.18, 9.44, 45.72], [1.06, 9.43, 44.05], [-1.04, 5.24, 44.05], [-4.19, 9.43, 42.39], [-1.04, 10.48, 42.39], [0.01, 7.33, 42.39], [-3.14, 6.28, 42.39], [2.1, 6.28, 40.74], [-2.09, 8.38, 40.74], [-3.14, 6.28, 39.09], [0.01, 7.33, 39.09], [-1.04, 10.48, 39.09], [-4.19, 9.43, 39.09], [1.06, 9.43, 37.43], [-1.04, 5.24, 37.43], [-4.19, 9.43, 35.78], [-1.04, 10.48, 35.78], [0.01, 7.33, 35.78], [-3.14, 6.28, 35.78], [2.1, 6.28, 34.13], [-2.09, 8.38, 34.13], [-3.12, 6.27, 32.46], [0.02, 7.34, 32.42], [-1.07, 10.49, 32.46], [-4.21, 9.43, 32.42], [1.06, 9.43, 30.77], [-1.0, 5.25, 30.75], [-4.38, 9.68, 28.85], [-0.96, 10.43, 29.24], [0.19, 7.1, 28.86], [-3.21, 6.34, 29.24], [-2.09, 8.39, 27.97]], "relaxed_positions_A": [[-4.19, 4.2, 7.4], [-2.11, 6.29, 7.25], [-2.1, 6.29, 9.29], [-4.2, 6.29, 9.31], [-2.1, 4.19, 9.31], [-4.19, 4.19, 11.46], [-2.1, 6.29, 11.44], [-2.1, 6.29, 13.53], [-4.19, 6.29, 13.53], [-2.1, 4.19, 13.53], [-4.19, 4.19, 15.63], [-2.1, 6.29, 15.63], [-2.1, 6.29, 17.72], [-4.19, 6.29, 17.72], [-2.1, 4.19, 17.72], [-4.19, 4.19, 19.82], [-2.1, 6.29, 19.82], [-2.09, 6.28, 21.92], [-4.17, 6.32, 21.93], [-2.12, 4.21, 21.8], [-4.19, 4.19, 23.97], [-1.92, 6.03, 24.1], [-2.23, 6.19, 26.15], [-4.2, 6.3, 25.78], [-2.14, 4.06, 26.6], [-4.19, 8.39, 7.4], [-2.11, 10.48, 7.25], [-2.1, 10.49, 9.29], [-4.2, 10.48, 9.31], [-2.1, 8.39, 9.31], [-4.19, 8.39, 11.46], [-2.1, 10.49, 11.44], [-2.1, 10.49, 13.53], [-4.19, 10.49, 13.53], [-2.1, 8.39, 13.53], [-4.19, 8.39, 15.63], [-2.1, 10.49, 15.63], [-2.1, 10.49, 17.72], [-4.19, 10.49, 17.72], [-2.1, 8.39, 17.72], [-4.19, 8.39, 19.82], [-2.1, 10.49, 19.82], [-2.11, 10.5, 21.92], [-4.2, 10.47, 21.87], [-2.1, 8.39, 22.02], [-4.16, 8.45, 24.07], [-2.27, 10.75, 24.1], [-1.96, 10.58, 26.15], [-4.24, 10.28, 26.65], [-2.1, 8.39, 25.69], [-8.38, 4.2, 7.4], [-6.3, 6.29, 7.25], [-6.29, 6.29, 9.29], [-0.0, 2.09, 9.31], [-6.29, 4.19, 9.31], [-4.19, 12.58, 11.46], [-6.29, 6.29, 11.44], [-6.29, 6.29, 13.53], [0.0, 2.1, 13.53], [-6.29, 4.19, 13.53], [0.0, 0.0, 15.63], [-6.29, 6.29, 15.63], [-6.29, 6.29, 17.72], [0.0, 2.1, 17.72], [-6.29, 4.19, 17.72], [0.0, 0.0, 19.82], [-6.29, 6.29, 19.82], [-6.28, 6.29, 21.89], [0.0, 2.1, 21.91], [-6.27, 4.18, 21.8], [4.17, 8.4, 23.92], [-6.25, 6.04, 23.94], [-6.33, 6.41, 25.92], [0.0, 2.1, 25.53], [-6.25, 4.33, 26.6], [0.01, 4.2, 7.4], [2.09, 6.29, 7.25], [2.1, 6.29, 9.29], [-0.0, 6.29, 9.31], [2.1, 4.19, 9.31], [0.0, 4.19, 11.46], [2.1, 6.29, 11.44], [2.1, 6.29, 13.53], [0.0, 6.29, 13.53], [2.1, 4.19, 13.53], [0.0, 4.19, 15.63], [2.1, 6.29, 15.63], [2.1, 6.29, 17.72], [0.0, 6.29, 17.72], [2.1, 4.19, 17.72], [0.0, 4.19, 19.82], [2.1, 6.29, 19.82], [2.1, 6.29, 21.93], [0.01, 6.31, 21.87], [2.08, 4.18, 21.92], [0.02, 4.19, 23.92], [2.1, 6.29, 24.05], [2.1, 6.29, 26.18], [0.04, 6.5, 26.65], [2.06, 4.21, 25.72], [0.01, 8.39, 7.4], [-2.11, 2.09, 7.25], [-2.1, 2.1, 9.29], [-0.0, 10.48, 9.31], [2.1, 8.39, 9.31], [0.0, 8.39, 11.46], [-2.1, 2.1, 11.44], [-2.1, 2.1, 13.53], [0.0, 10.49, 13.53], [2.1, 8.39, 13.53], [0.0, 8.39, 15.63], [-2.1, 2.1, 15.63], [-2.1, 2.1, 17.72], [0.0, 10.49, 17.72], [2.1, 8.39, 17.72], [0.0, 8.39, 19.82], [-2.1, 2.1, 19.82], [-2.11, 2.1, 21.89], [-0.02, 10.46, 21.93], [2.12, 8.4, 21.92], [-0.04, 8.32, 24.07], [-2.14, 2.35, 23.94], [-2.06, 1.97, 25.92], [-4.19, 2.09, 25.78], [2.14, 8.37, 25.72], [-5.24, 7.35, 50.23], [-2.0, 3.33, 48.94], [0.98, 4.23, 49.04], [-6.38, 5.06, 48.94], [3.22, 8.36, 49.04], [-4.19, 4.2, 47.28], [-0.0, 2.1, 47.28], [-3.15, 6.29, 45.61], [-6.3, 5.23, 45.6], [1.05, 4.19, 45.61], [-2.09, 3.16, 45.6], [-5.24, 7.34, 43.92], [-3.14, 11.53, 43.92], [-2.1, 3.14, 42.27], [1.05, 4.19, 42.27], [-6.29, 5.24, 42.27], [3.15, 8.39, 42.27], [-4.19, 4.19, 40.62], [0.0, 2.1, 40.62], [3.15, 8.39, 38.96], [-6.29, 5.24, 38.96], [1.05, 4.19, 38.96], [-2.1, 3.14, 38.96], [-5.24, 7.34, 37.31], [-3.14, 11.53, 37.31], [-2.1, 3.14, 35.66], [1.05, 4.19, 35.66], [-6.29, 5.24, 35.66], [3.15, 8.39, 35.66], [-4.19, 4.19, 34.0], [0.0, 2.1, 34.0], [3.14, 8.39, 32.37], [-6.29, 5.26, 32.31], [1.05, 4.19, 32.37], [-2.1, 3.13, 32.32], [-5.23, 7.36, 30.74], [-3.17, 11.55, 30.71], [-2.36, 3.5, 28.83], [1.25, 4.22, 29.06], [-6.03, 4.89, 28.83], [2.95, 8.37, 29.06], [0.0, 2.1, 28.13], [1.05, 9.44, 50.23], [-4.1, 9.63, 48.94], [-1.12, 10.52, 49.04], [-0.09, 7.16, 48.94], [-3.07, 6.26, 49.04], [2.1, 6.29, 47.28], [-2.1, 8.39, 47.28], [3.15, 8.39, 45.61], [-0.0, 7.33, 45.6], [-1.04, 10.49, 45.61], [-4.19, 9.45, 45.6], [1.05, 9.44, 43.92], [-1.05, 5.24, 43.92], [-4.19, 9.44, 42.27], [-1.05, 10.49, 42.27], [0.0, 7.34, 42.27], [-3.14, 6.29, 42.27], [2.1, 6.29, 40.62], [-2.1, 8.39, 40.62], [-3.14, 6.29, 38.96], [0.0, 7.34, 38.96], [-1.05, 10.49, 38.96], [-4.19, 9.44, 38.96], [1.05, 9.44, 37.31], [-1.05, 5.24, 37.31], [-4.19, 9.44, 35.66], [-1.05, 10.49, 35.66], [0.0, 7.34, 35.66], [-3.14, 6.29, 35.66], [2.1, 6.29, 34.0], [-2.1, 8.39, 34.0], [-3.12, 6.28, 32.39], [0.01, 7.34, 32.34], [-1.08, 10.5, 32.39], [-4.2, 9.43, 32.33], [1.04, 9.42, 30.74], [-1.02, 5.22, 30.71], [-4.37, 9.71, 28.85], [-0.96, 10.48, 29.2], [0.17, 7.06, 28.85], [-3.23, 6.3, 29.2], [-2.1, 8.39, 28.02]], "largest_force_eV_per_A": 0.009}, "notes_on_the_results": {"warnings": ["ErAuSn's bare levels, and so the dipole, are those of its partly filled plane, and may be far from a real surface's. So may the line-up, where the crystals hardly bond.", "r²SCAN all but closes ErAuSn's gap, so its edges are less sure."]}, "run_times": ["structure search with the learned potential PET-MAD and D3 (209 atoms): 686 s on 16 vCPUs (AMD EPYC).", "r²SCAN+rVV10 potentials and edges of a bulk crystal in our DFT code, 2 runs (3 to 5 atoms): 5 to 11 s each on 16 vCPUs (AMD EPYC).", "HSE06 band edges of a bulk crystal in our DFT code (5 atoms): 5 s on 16 vCPUs (AMD EPYC).", "HSE06 band edges of a bulk crystal in our DFT code (3 atoms): 78 s on 16 vCPUs (Intel Xeon).", "r²SCAN+rVV10 relaxation of a slab in our DFT code (209 atoms): 4,237 s on 16 vCPUs (Intel Xeon).", "r²SCAN+rVV10 relaxation of a slab in our DFT code, 5 runs (84 to 209 atoms): 48 to 2,647 s each on 16 vCPUs (AMD EPYC, Intel Xeon).", "r²SCAN+rVV10 single point of a slab in our DFT code, 5 runs (84 to 209 atoms): 29 to 285 s each on 16 vCPUs (AMD EPYC, Intel Xeon)."]}